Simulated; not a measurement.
{"material": "P6₃/mmc InSe(0001) on Cmcm Ta₃N₅(001)", "family": "junctions of semiconductors and insulators", "design": {"substrate": "Ta3N5", "film": "InSe", "fit": 1}, "method": "One abrupt interface between two stoichiometric slabs in vacuum, at 0 K, with the film strained to the substrate. Indices are on the axes of each space group's standard setting. Each crystal was relaxed beforehand in r²SCAN+rVV10 in VASP. The learned potential PET-MAD ranked its faces and endings, and with D3 chose the arrangement, and but for magnetic metals and some other magnets set the film's thinning and inner displacements and each slab's far face, which DFT holds as they are. r²SCAN+rVV10 in our DFT code (PAW, 480 eV, dipole correction) relaxed up to 6 Å on each side of the interface, and the same atoms of each slab alone, for up to three pairs of endings. The values are those of the pair with the highest work of separation less the cost of its two cuts, which is the potential's less what the bare slabs gain in DFT. Band edges are those of the unstrained bulk crystals in HSE06, plus any spin–orbit shift from r²SCAN in VASP, lined up by the atoms' potentials in each slab's middle, and followed to the interface along any field there.", "check_against_measurements": {"summary": "The valence offsets were compared with published measurements on 103 pairs, whatever face was measured, and the conduction offsets on 40, many of them derived from measured gaps. They were 0.91 and 0.93 eV off (root mean square). Half of the valence offsets were within 0.38 eV, but 19 missed by over 1 eV, and the worst by 3.9 eV. Sorted afterwards, those with a face that is said to be made neutral by a partly filled plane, or with a warning of a field, did no better than predicting no change, and those with a gap of over 6 eV were about 1.2 eV off. The work and the dipole are unchecked. About a fifth of the library was added after this comparison: most of its magnets, ordered alloys and semimetals, every crystal of over 24 atoms, and those with Pr, Nd or a noble gas.", "properties": {"valence offset": {"bar": "missed, with a mean error in a change of 0.92 eV, against a bar of 0.35 and 1.76 for predicting no change", "least_change_taken_as_resolved": "0.95 eV"}, "conduction offset": {"bar": "missed, with a mean error in a change of 0.70 eV, against a bar of 0.35 and 1.42 for predicting no change", "least_change_taken_as_resolved": "0.95 eV"}}}, "known_limit": "Our DFT code often warns that a k-mesh, which is shifted off Γ, lacks the crystal's symmetry. For 107 bulk crystals with that warning, the HSE06 gaps were within 0.1 eV of VASP's. Its effect on the slabs is untested.", "warnings": ["Nothing tests how far the two crystals would react in time, or whether this interface could be grown. Other faces, endings or oxygen contents can give very different values."], "caution": "Some of these results are doubtful; see the notes after them.", "substrate": {"formula": "Ta3N5", "space_group": "Cmcm", "lattice_lengths_A": [3.874, 10.24, 10.272], "face": "(001)", "cells_in_the_ending": 1, "outer_planes_before_relaxing": "TaN, N at 0.6 Å, TaN at 2.0 Å", "on_the_relaxed_bare_face": "each element's outermost atom lies at a depth of 0.0 Å for N and 0.2 Å for Ta", "hse06_gap_eV": 2.24, "r2scan_rvv10_gap_without_spin_orbit_coupling_eV": 1.58, "spin_orbit_coupling_included": true, "bare_ionisation_energy_eV": 5.39, "bare_electron_affinity_eV": 3.15}, "film": {"formula": "InSe", "space_group": "P6_3/mmc", "lattice_lengths_A": [4.026, 4.026, 16.911], "face": "(0001)", "cells_in_the_ending": 1, "outer_planes_before_relaxing": "Se, In at 1.3 Å", "on_the_relaxed_bare_face": "each element's outermost atom lies at a depth of 0.0 Å for Se and 1.3 Å for In", "note": "The lattice lengths are the unstrained crystal's, and the bare levels the strained film's.", "hse06_gap_eV": 1.12, "r2scan_rvv10_gap_without_spin_orbit_coupling_eV": 0.81, "spin_orbit_coupling_included": true, "bare_ionisation_energy_eV": 5.64, "bare_electron_affinity_eV": 4.52}, "fit": "6 cells of InSe(0001) on 4 of Ta₃N₅(001), with [11-20] along [100], in 79.3 Å² and 232 atoms; the film is strained by −2.1% and −3.8% in the plane and +1.9% along its normal", "values": {"valence_offset_eV": -0.67, "conduction_offset_eV": -1.79, "work_of_separation_J_per_m2": 0.45, "shortest_distance_across_A": 2.95, "interface_dipole_eV": -0.43, "alignment": "staggered (type II), with the lower conduction edge in InSe and the higher valence edge in Ta₃N₅"}, "standard_errors": {"valence_offset_eV": 0.2, "conduction_offset_eV": 0.2, "interface_dipole_eV": 0.2}, "definitions": {"valence_offset_eV": "The film's valence edge less the substrate's.", "conduction_offset_eV": "The film's conduction edge less the substrate's.", "work_of_separation_J_per_m2": "The energy to part the interface into two relaxed slabs, with the film still strained.", "shortest_distance_across_A": "The shortest distance between an atom of the substrate and one of the film.", "interface_dipole_eV": "How far joining raises the film's levels against the substrate's, from where a common vacuum level puts them.", "standard_errors": "Rough allowances for tied endings, a field in a slab, charge in r²SCAN's bands or a semimetal's gap on the k-mesh. They aren't statistical, and leave out the method's own error."}, "search": ["the learned potential PET-MAD, with D3's dispersion, relaxed 32 placings, and has a work of separation of 0.61 J/m² for this one", "Ta₃N₅ ends, before relaxing and in one cell of its face, in TaN, N at 0.6 Å, TaN at 2.0 Å", "InSe ends, before relaxing and in one cell of its face, in Se, In at 1.3 Å"], "other_endings": [], "bonding": "shortest distance across 2.95 Å (Se–Ta, the film's atom first); contacts within 1.17 times their covalent radii and 0.7 Å of both atoms' shortest: Se–Ta 5.0 per nm² at 2.95–3.02 Å", "structure": {"cell_A": [[3.874, 0.0, 0.0], [0.0, 20.481, 0.0], [0.0, 0.0, 64.0]], "symbols": "Ta N N Ta N N N Ta Ta N N Ta N N N Ta Ta N N Ta N N N Ta Ta N N Ta N N N Ta Ta N N Ta N N N Ta Ta N N Ta N N N Ta Ta N N Ta N N N Ta Ta N N Ta N N N Ta Ta N N Ta N N N Ta Ta N N Ta N N N Ta Ta N N Ta N N N Ta Ta N N Ta N N N Ta Ta N N Ta N N N Ta Ta N N Ta N N N Ta Ta N N Ta N N N Ta Ta N N Ta N N N Ta Ta N N Ta N N N Ta Ta N N Ta N N N Ta Ta N N Ta N N N Ta Ta N N Ta N N N Ta Se In In Se Se In In Se Se In In Se Se In In Se Se In In Se Se In In Se Se In In Se Se In In Se Se In In Se Se In In Se Se In In Se Se In In Se Se In In Se Se In In Se Se In In Se Se In In Se Se In In Se Se In In Se", "substrate_atoms": 160, "positions_from_the_learned_potential_A": [[3.87, 11.7, 7.45], [1.93, 12.26, 7.18], [1.94, 15.06, 7.91], [1.94, 13.48, 9.01], [3.87, 12.75, 9.12], [1.94, 14.9, 10.52], [1.94, 12.23, 10.92], [0.0, 11.62, 11.12], [1.94, 13.99, 12.33], [0.0, 13.4, 12.47], [0.0, 10.72, 12.94], [0.0, 12.26, 14.28], [1.94, 12.93, 14.28], [0.0, 10.72, 15.63], [0.0, 13.4, 16.09], [1.94, 13.99, 16.23], [3.87, 11.61, 17.47], [1.94, 12.2, 17.61], [1.94, 14.88, 18.07], [1.94, 13.34, 19.42], [0.0, 12.67, 19.42], [1.94, 14.88, 20.76], [1.94, 12.2, 21.23], [3.87, 11.61, 21.37], [1.94, 13.99, 22.6], [0.0, 13.4, 22.74], [0.0, 10.72, 23.21], [0.0, 12.26, 24.55], [1.94, 12.93, 24.55], [0.0, 10.72, 25.9], [0.0, 13.4, 26.37], [1.94, 13.99, 26.51], [3.86, 11.62, 27.73], [1.92, 12.23, 27.91], [1.93, 14.89, 28.32], [1.93, 13.44, 29.85], [3.85, 12.71, 29.73], [2.02, 15.01, 30.98], [1.89, 12.2, 31.57], [3.84, 11.62, 31.43], [1.93, 16.82, 7.45], [3.87, 17.38, 7.18], [3.87, 20.18, 7.91], [3.87, 18.6, 9.01], [1.94, 17.87, 9.12], [0.0, 20.02, 10.52], [3.87, 17.35, 10.92], [1.94, 16.74, 11.12], [0.0, 19.11, 12.33], [1.94, 18.52, 12.47], [1.94, 15.84, 12.94], [1.94, 17.38, 14.28], [0.0, 18.05, 14.28], [1.94, 15.84, 15.63], [1.94, 18.52, 16.09], [0.0, 19.11, 16.23], [1.94, 16.73, 17.47], [0.0, 17.32, 17.61], [3.87, 20.0, 18.07], [3.87, 18.46, 19.42], [1.94, 17.79, 19.42], [3.87, 20.0, 20.76], [0.0, 17.32, 21.23], [1.94, 16.73, 21.37], [0.0, 19.11, 22.6], [1.94, 18.52, 22.74], [1.94, 15.84, 23.21], [1.94, 17.38, 24.55], [0.0, 18.05, 24.55], [1.94, 15.84, 25.9], [1.94, 18.52, 26.37], [0.0, 19.11, 26.51], [1.96, 16.72, 27.73], [0.03, 17.34, 27.89], [0.04, 20.01, 28.31], [0.07, 18.54, 29.8], [2.01, 17.82, 29.7], [0.01, 20.12, 30.91], [0.11, 17.33, 31.52], [2.03, 16.78, 31.42], [3.87, 1.46, 7.45], [1.93, 2.02, 7.18], [1.94, 4.82, 7.91], [1.94, 3.24, 9.01], [3.87, 2.51, 9.12], [1.94, 4.66, 10.52], [1.94, 1.99, 10.92], [0.0, 1.38, 11.12], [1.94, 3.75, 12.33], [0.0, 3.16, 12.47], [0.0, 0.48, 12.94], [0.0, 2.02, 14.28], [1.94, 2.69, 14.28], [0.0, 0.48, 15.63], [0.0, 3.16, 16.09], [1.94, 3.75, 16.23], [3.87, 1.37, 17.47], [1.94, 1.96, 17.61], [1.94, 4.64, 18.07], [1.94, 3.1, 19.42], [0.0, 2.43, 19.42], [1.94, 4.64, 20.76], [1.94, 1.96, 21.23], [3.87, 1.37, 21.37], [1.94, 3.75, 22.6], [0.0, 3.16, 22.74], [0.0, 0.48, 23.21], [0.0, 2.02, 24.55], [1.94, 2.69, 24.55], [0.0, 0.48, 25.9], [0.0, 3.16, 26.37], [1.94, 3.75, 26.51], [0.02, 1.38, 27.73], [1.95, 1.99, 27.91], [1.96, 4.65, 28.32], [1.96, 3.2, 29.85], [0.03, 2.47, 29.73], [1.85, 4.77, 30.98], [1.99, 1.96, 31.58], [0.04, 1.38, 31.43], [1.93, 6.58, 7.45], [3.87, 7.14, 7.18], [3.87, 9.94, 7.91], [3.87, 8.36, 9.01], [1.94, 7.63, 9.12], [0.0, 9.78, 10.52], [3.87, 7.11, 10.92], [1.94, 6.5, 11.12], [0.0, 8.87, 12.33], [1.94, 8.28, 12.47], [1.94, 5.6, 12.94], [1.94, 7.14, 14.28], [0.0, 7.81, 14.28], [1.94, 5.6, 15.63], [1.94, 8.28, 16.09], [0.0, 8.87, 16.23], [1.94, 6.49, 17.47], [0.0, 7.08, 17.61], [3.87, 9.76, 18.07], [3.87, 8.22, 19.42], [1.94, 7.55, 19.42], [3.87, 9.76, 20.76], [0.0, 7.08, 21.23], [1.94, 6.49, 21.37], [0.0, 8.87, 22.6], [1.94, 8.28, 22.74], [1.94, 5.6, 23.21], [1.94, 7.14, 24.55], [0.0, 7.81, 24.55], [1.94, 5.6, 25.9], [1.94, 8.28, 26.37], [0.0, 8.87, 26.51], [1.92, 6.49, 27.73], [3.85, 7.1, 27.89], [3.84, 9.77, 28.31], [3.81, 8.3, 29.8], [1.87, 7.58, 29.7], [3.86, 9.88, 30.91], [3.77, 7.09, 31.52], [1.84, 6.54, 31.42], [0.99, 14.06, 56.82], [2.92, 12.91, 55.48], [2.91, 12.9, 52.7], [0.98, 14.05, 51.37], [2.92, 12.89, 48.2], [0.98, 14.05, 46.87], [0.98, 14.05, 44.09], [2.91, 12.9, 42.75], [0.97, 14.06, 39.59], [2.91, 12.91, 38.26], [2.81, 12.97, 35.48], [0.86, 14.07, 34.08], [2.92, 17.47, 56.82], [0.99, 16.32, 55.48], [0.98, 16.31, 52.7], [2.91, 17.47, 51.37], [0.98, 16.31, 48.2], [2.91, 17.46, 46.87], [2.91, 17.47, 44.09], [0.98, 16.31, 42.75], [2.91, 17.47, 39.59], [0.97, 16.31, 38.28], [0.62, 16.24, 35.53], [2.52, 17.43, 34.2], [0.99, 0.41, 56.82], [2.92, 19.73, 55.48], [2.91, 19.73, 52.7], [0.98, 0.4, 51.37], [2.92, 19.72, 48.2], [0.98, 0.39, 46.87], [0.98, 0.4, 44.09], [2.91, 19.72, 42.75], [0.97, 0.4, 39.59], [2.91, 19.73, 38.27], [2.66, 19.74, 35.47], [0.7, 0.45, 34.16], [2.92, 3.82, 56.82], [0.99, 2.67, 55.48], [0.98, 2.66, 52.7], [2.91, 3.81, 51.37], [0.98, 2.65, 48.2], [2.91, 3.81, 46.87], [2.91, 3.81, 44.09], [0.98, 2.66, 42.75], [2.91, 3.82, 39.59], [0.98, 2.67, 38.26], [1.07, 2.74, 35.48], [3.02, 3.83, 34.08], [0.99, 7.23, 56.82], [2.92, 6.08, 55.48], [2.91, 6.07, 52.7], [0.98, 7.23, 51.37], [2.92, 6.07, 48.2], [0.98, 7.22, 46.87], [0.98, 7.22, 44.09], [2.91, 6.07, 42.75], [0.97, 7.23, 39.59], [2.92, 6.07, 38.28], [3.26, 6.0, 35.53], [1.36, 7.19, 34.19], [2.92, 10.65, 56.82], [0.99, 9.49, 55.48], [0.98, 9.49, 52.7], [2.91, 10.64, 51.37], [0.98, 9.48, 48.2], [2.91, 10.63, 46.87], [2.91, 10.64, 44.09], [0.98, 9.48, 42.75], [2.91, 10.64, 39.59], [0.98, 9.49, 38.27], [1.22, 9.5, 35.47], [3.18, 10.69, 34.16]], "relaxed_positions_A": [[3.87, 11.7, 7.45], [1.93, 12.26, 7.18], [1.94, 15.06, 7.91], [1.94, 13.48, 9.01], [3.87, 12.75, 9.12], [1.94, 14.9, 10.52], [1.94, 12.23, 10.92], [0.0, 11.62, 11.12], [1.94, 13.99, 12.33], [0.0, 13.4, 12.47], [0.0, 10.72, 12.94], [0.0, 12.26, 14.28], [1.94, 12.93, 14.28], [0.0, 10.72, 15.63], [0.0, 13.4, 16.09], [1.94, 13.99, 16.23], [3.87, 11.61, 17.47], [1.94, 12.2, 17.61], [1.94, 14.88, 18.07], [1.94, 13.34, 19.42], [0.0, 12.67, 19.42], [1.94, 14.88, 20.76], [1.94, 12.2, 21.23], [3.87, 11.61, 21.37], [1.94, 13.99, 22.6], [0.0, 13.4, 22.74], [0.0, 10.72, 23.21], [0.0, 12.26, 24.55], [1.94, 12.93, 24.55], [0.0, 10.72, 25.9], [0.0, 13.4, 26.37], [1.94, 13.99, 26.51], [3.86, 11.63, 27.71], [1.93, 12.22, 27.92], [1.93, 14.89, 28.33], [1.93, 13.48, 29.81], [3.86, 12.73, 29.73], [2.02, 15.01, 31.0], [1.9, 12.23, 31.6], [3.85, 11.66, 31.41], [1.93, 16.82, 7.45], [3.87, 17.38, 7.18], [3.87, 20.18, 7.91], [3.87, 18.6, 9.01], [1.94, 17.87, 9.12], [0.0, 20.02, 10.52], [3.87, 17.35, 10.92], [1.94, 16.74, 11.12], [0.0, 19.11, 12.33], [1.94, 18.52, 12.47], [1.94, 15.84, 12.94], [1.94, 17.38, 14.28], [0.0, 18.05, 14.28], [1.94, 15.84, 15.63], [1.94, 18.52, 16.09], [0.0, 19.11, 16.23], [1.94, 16.73, 17.47], [0.0, 17.32, 17.61], [3.87, 20.0, 18.07], [3.87, 18.46, 19.42], [1.94, 17.79, 19.42], [3.87, 20.0, 20.76], [0.0, 17.32, 21.23], [1.94, 16.73, 21.37], [0.0, 19.11, 22.6], [1.94, 18.52, 22.74], [1.94, 15.84, 23.21], [1.94, 17.38, 24.55], [0.0, 18.05, 24.55], [1.94, 15.84, 25.9], [1.94, 18.52, 26.37], [0.0, 19.11, 26.51], [1.96, 16.75, 27.71], [0.03, 17.33, 27.9], [0.03, 20.02, 28.32], [0.07, 18.58, 29.78], [2.0, 17.84, 29.7], [0.01, 20.13, 30.95], [0.11, 17.36, 31.54], [2.03, 16.81, 31.4], [3.87, 1.46, 7.45], [1.93, 2.02, 7.18], [1.94, 4.82, 7.91], [1.94, 3.24, 9.01], [3.87, 2.51, 9.12], [1.94, 4.66, 10.52], [1.94, 1.99, 10.92], [0.0, 1.38, 11.12], [1.94, 3.75, 12.33], [0.0, 3.16, 12.47], [0.0, 0.48, 12.94], [0.0, 2.02, 14.28], [1.94, 2.69, 14.28], [0.0, 0.48, 15.63], [0.0, 3.16, 16.09], [1.94, 3.75, 16.23], [3.87, 1.37, 17.47], [1.94, 1.96, 17.61], [1.94, 4.64, 18.07], [1.94, 3.1, 19.42], [0.0, 2.43, 19.42], [1.94, 4.64, 20.76], [1.94, 1.96, 21.23], [3.87, 1.37, 21.37], [1.94, 3.75, 22.6], [0.0, 3.16, 22.74], [0.0, 0.48, 23.21], [0.0, 2.02, 24.55], [1.94, 2.69, 24.55], [0.0, 0.48, 25.9], [0.0, 3.16, 26.37], [1.94, 3.75, 26.51], [0.01, 1.39, 27.71], [1.95, 1.98, 27.92], [1.95, 4.65, 28.33], [1.95, 3.24, 29.81], [0.02, 2.49, 29.73], [1.86, 4.77, 31.0], [1.97, 1.99, 31.6], [0.02, 1.42, 31.41], [1.93, 6.58, 7.45], [3.87, 7.14, 7.18], [3.87, 9.94, 7.91], [3.87, 8.36, 9.01], [1.94, 7.63, 9.12], [0.0, 9.78, 10.52], [3.87, 7.11, 10.92], [1.94, 6.5, 11.12], [0.0, 8.87, 12.33], [1.94, 8.28, 12.47], [1.94, 5.6, 12.94], [1.94, 7.14, 14.28], [0.0, 7.81, 14.28], [1.94, 5.6, 15.63], [1.94, 8.28, 16.09], [0.0, 8.87, 16.23], [1.94, 6.49, 17.47], [0.0, 7.08, 17.61], [3.87, 9.76, 18.07], [3.87, 8.22, 19.42], [1.94, 7.55, 19.42], [3.87, 9.76, 20.76], [0.0, 7.08, 21.23], [1.94, 6.49, 21.37], [0.0, 8.87, 22.6], [1.94, 8.28, 22.74], [1.94, 5.6, 23.21], [1.94, 7.14, 24.55], [0.0, 7.81, 24.55], [1.94, 5.6, 25.9], [1.94, 8.28, 26.37], [0.0, 8.87, 26.51], [1.92, 6.51, 27.71], [3.85, 7.09, 27.9], [3.84, 9.78, 28.32], [3.81, 8.34, 29.78], [1.87, 7.6, 29.7], [3.86, 9.89, 30.95], [3.77, 7.12, 31.54], [1.84, 6.57, 31.4], [0.98, 14.04, 56.83], [2.92, 12.89, 55.49], [2.91, 12.88, 52.71], [0.97, 14.03, 51.38], [2.91, 12.87, 48.21], [0.97, 14.03, 46.88], [0.97, 14.03, 44.1], [2.91, 12.88, 42.76], [0.97, 14.04, 39.6], [2.9, 12.89, 38.25], [2.85, 12.94, 35.45], [0.89, 14.05, 34.07], [2.92, 17.46, 56.83], [0.98, 16.3, 55.49], [0.97, 16.29, 52.71], [2.91, 17.45, 51.38], [0.98, 16.29, 48.21], [2.91, 17.44, 46.88], [2.91, 17.45, 44.1], [0.97, 16.29, 42.76], [2.91, 17.45, 39.6], [0.96, 16.29, 38.28], [0.67, 16.21, 35.53], [2.58, 17.42, 34.24], [0.98, 0.39, 56.83], [2.92, 19.71, 55.49], [2.91, 19.71, 52.71], [0.97, 0.38, 51.38], [2.91, 19.7, 48.21], [0.97, 0.37, 46.88], [0.97, 0.38, 44.1], [2.91, 19.71, 42.76], [0.97, 0.38, 39.6], [2.9, 19.71, 38.27], [2.72, 19.73, 35.49], [0.77, 0.41, 34.16], [2.92, 3.8, 56.83], [0.98, 2.65, 55.49], [0.97, 2.64, 52.71], [2.91, 3.79, 51.38], [0.98, 2.63, 48.21], [2.91, 3.79, 46.88], [2.91, 3.79, 44.1], [0.97, 2.64, 42.76], [2.91, 3.8, 39.6], [0.98, 2.65, 38.25], [1.04, 2.71, 35.45], [2.99, 3.81, 34.07], [0.98, 7.21, 56.83], [2.92, 6.06, 55.49], [2.91, 6.05, 52.71], [0.97, 7.21, 51.38], [2.91, 6.05, 48.21], [0.97, 7.2, 46.88], [0.97, 7.21, 44.1], [2.91, 6.05, 42.76], [0.97, 7.21, 39.6], [2.92, 6.05, 38.28], [3.21, 5.97, 35.53], [1.3, 7.18, 34.24], [2.92, 10.63, 56.83], [0.98, 9.47, 55.49], [0.97, 9.47, 52.71], [2.91, 10.62, 51.38], [0.98, 9.46, 48.21], [2.91, 10.61, 46.88], [2.91, 10.62, 44.1], [0.97, 9.46, 42.76], [2.91, 10.62, 39.6], [0.98, 9.47, 38.27], [1.16, 9.49, 35.49], [3.11, 10.65, 34.16]], "largest_force_eV_per_A": 0.079}, "notes_on_the_results": {"warnings": ["In r²SCAN's narrower gaps the two crystals' bands overlap, so charge that passes between them may make the offsets too small."]}, "run_times": ["structure search with the learned potential PET-MAD and D3 (232 atoms): 254 s on 16 vCPUs (Intel Xeon).", "r²SCAN+rVV10 potentials and edges of a bulk crystal in our DFT code, 2 runs (8 to 16 atoms): 6 to 8 s each on 16 vCPUs (AMD EPYC, Intel Xeon).", "HSE06 band edges of a bulk crystal in our DFT code, 2 runs (8 to 16 atoms): 13 to 14 s each on 16 vCPUs (AMD EPYC, Intel Xeon).", "r²SCAN+rVV10 relaxation of a slab in our DFT code, 3 runs (72 to 232 atoms): 62 to 1,809 s each on 16 vCPUs (AMD EPYC).", "r²SCAN+rVV10 single point of a slab in our DFT code (232 atoms): 347 s on 60 vCPUs (AMD EPYC).", "r²SCAN+rVV10 single point of a slab in our DFT code, 2 runs (72 to 160 atoms): 76 to 357 s each on 16 vCPUs (AMD EPYC)."]}